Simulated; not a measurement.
{"reaction": "Ru(acac)2(CO)2 + OH → Ru(CH3C(O)CHC(CH2)O)(acac)(CO)2 + H2O", "what": "Abstraction in the gas: OH takes H from C.", "abbreviations": {"acac": "acetylacetonate, C5H7O2"}, "about": "One reaction of two uncharged molecules in the gas. The first is a precursor for atomic layer or chemical vapour deposition, a fragment of one or the product of its earlier exchanges, and the other a co-reactant, etchant, by-product or radical that it may meet. Such reactions run where doses overlap, and are only analogues of those on a surface. The reaction was listed by rule, so the same pair may react faster in another way, and its molecules may never have been made. Each is taken as a monomer, though some, such as BH3 and many of Al's, dimerise. Formulas show which atoms are joined, and no multiple bonds.", "method": {"program": "PySCF 2.15.1, in Gaussian basis sets with density fitting. Elements beyond Kr have scalar-relativistic core potentials, and lighter ones no relativity.", "search": "The learned potential OrbMol-v2 searched each molecule's shapes, conformers and spins. It sought the path from random guesses with the bonds half made, and by drawing the free molecules together, and followed each saddle down on both sides. Isomers of one complex are taken to interconvert freely.", "structures": "The lowest few forms of each molecule and the lowest path's saddles were relaxed in ωB97X-D3(BJ), in def2-TZVP with def2-SVP on C and H. So were that path's intermediates, and the reactants' complex and the deepest one where the potential binds them by over 34 kJ/mol, in one whole spin. That functional also gave the harmonic vibrations (by finite differences), the dipoles, the Mayer bond orders and the Hirshfeld charges, whose free atoms are spherical, spin-restricted Hartree–Fock ones.", "energies": "Single points on those structures in def2-TZVPD, with no counterpoise correction. ωB97M-V is the main method, and each molecule has the spin that is lowest in it. Open shells are unrestricted, and so is a singlet saddle, pair's complex or molecule with a partly filled d shell, where ωB97X-D3(BJ) finds that lower. Those states were tested for stability only in that functional, from which the others start. The d⁰ molecules of Cr, Ru and Os were tested too, unless a doubt says otherwise, but are taken as open shells only where all four functionals prefer that by 8 kJ/mol or more, since exact exchange favours it. Other singlet molecules are restricted and untested. r²SCAN has no exact exchange, and usually puts barriers too low. Spin–orbit coupling is left out, but for the levels of free O, OH and halogen atoms, which are from separate first-order PBE0 runs in our DFT code.", "thermal_terms": "Ideal gases at 1 bar, of rigid rotors with unscaled harmonic vibrations, each in one conformer. The entropy of modes under about 100 cm⁻¹ is damped by Grimme's formula. All the methods share these terms.", "rates": "Transition-state theory from the free reactants over each saddle, with Eckart's tunnelling. That is in series with their meeting, as hard spheres 5 Å across, and with the products' parting, by detailed balance with such a meeting (or for a single product, with its falling apart at kT/h). They're forward rates, in the limit of high pressure, with any complex in a steady state. An error of 10 kJ/mol changes one eightfold at 300 °C. The shared entropies' error can be tenfold too, and isn't in the spread."}, "known_errors": ["Against measurements on small molecules, ωB97M-V missed three of our five marks. Its reaction enthalpies are off by 7 kJ/mol on average (8%) in 27 cases with no transition metal, which passed, and by 20 (24%) in 14 with one, which missed. Its 16 rates of abstraction are off threefold on average, which passed. Its 12 other rates are off twentyfold, and their changes between like cases by 106%, which missed. The worst are its only two of transition metals: Ti(NMe2)4 with NH3 is ten million times too slow, for no known reason, and Fe(CO)4 with H2, which changes spin, 20,000 times too fast. Its 20 activation energies are off by 7 kJ/mol (42%), which missed. In that order CCSD(T), which lacks that Ti case, is off by 6%, 16%, elevenfold, eightfold and 21%. Four more cases have no calculated rate. Nearly all the rates are of silanes and germanes, and none is of Mo, W, Ru, Rh or Ir, nor of an exchange between centres, a silylation, an addition to an oxo or a transfer of O.", "In 47 random cases with a rate, most of them small, a separate search from other random starts gave one over ten times higher in 1 (2%), by 300,000 times, and over ten times lower in 2.", "DFT refines only the potential's lowest saddle for a stage, unless that fails. "], "molecules": {"Ru(acac)2(CO)2": {"spin": "singlet", "reacting_bonds": ["C–H 1.10 Å, order 0.96"], "charges_e": ["Ru +0.45", "C -0.11"], "dipole_D": 2.99, "symmetry_number": 2}, "OH": {"spin": "doublet", "dipole_D": 1.75, "symmetry_number": 1}, "Ru(CH3C(O)CHC(CH2)O)(acac)(CO)2": {"spin": "doublet", "charges_e": ["Ru +0.45"], "dipole_D": 3.26, "symmetry_number": 1}, "H2O": {"spin": "singlet", "reacting_bonds": ["O–H 0.96 Å, order 1.00"], "dipole_D": 2.05, "symmetry_number": 2}}, "reaction_enthalpy_at_298_K_kJ_mol": {"ωB97M-V": -93.3, "PW6B95-D3(BJ)": -98.3, "PBE0-D3(BJ)": -97.6, "r²SCAN-D4": -106.2, "range": "12.9 kJ/mol, 13% of their mean size", "signs": "agree"}, "of_which_zero_point_kJ_mol": -1.4, "reaction_entropy_at_298_K_J_mol_K": 7.3, "ωB97M-V_reaction_free_energy_at_1_bar_kJ_mol": {"100 °C": -96.3, "200 °C": -97.4, "300 °C": -98.7, "400 °C": -100.0}, "paths": [{"whole_spin": "doublet", "tries": 224, "path": "The lowest found. A lower one may exist.", "stages": [{"saddle_between": "the reactants' complex and the products' complex, by descents on the potential, whose saddle is like this one", "imaginary_mode_cm-1": "1288i", "enthalpy_over_the_free_reactants_at_298_K_kJ_mol": {"ωB97M-V": -10.9, "PW6B95-D3(BJ)": -19.1, "PBE0-D3(BJ)": -24.3, "r²SCAN-D4": -38.2, "range": "27.3 kJ/mol, 118% of their mean size", "signs": "agree"}, "of_which_zero_point_kJ_mol": -3.6, "entropy_at_298_K_J_mol_K": -151.6, "parting": ["C–H 1.23 Å, order 0.67"], "forming": ["O–H 1.32 Å, order 0.36"], "charge_on_the_first_reactants_atoms_e": 0.13, "spin_on_them": 0.37, "structure_Å": "Ru 0.00 0.00 0.00; C 1.47 1.64 3.75; H 1.21 2.55 4.31; H 2.55 1.62 3.57; H 1.22 0.75 4.34; C 0.75 1.56 2.42; O 0.95 0.48 1.77; C -0.06 2.63 2.01; H -0.14 3.48 2.68; C -0.77 2.73 0.79; C -1.57 3.98 0.51; H -1.24 4.42 -0.44; H -1.47 4.73 1.31; H -2.63 3.71 0.40; O -0.82 1.87 -0.15; C 1.50 -3.47 1.89; H 2.24 -2.72 2.52; H 1.16 -4.22 2.61; H 2.13 -3.87 1.09; C 0.45 -2.52 1.41; O 0.81 -1.83 0.40; C -0.73 -2.39 2.16; H -0.89 -3.11 2.95; C -1.71 -1.39 1.99; C -2.96 -1.43 2.83; H -3.05 -0.48 3.39; H -3.83 -1.50 2.16; H -2.97 -2.27 3.53; O -1.64 -0.40 1.20; C 1.51 0.48 -1.02; O 2.43 0.78 -1.62; C -0.92 -0.57 -1.53; O -1.49 -0.93 -2.46; O 2.78 -1.63 3.03; H 2.24 -0.96 2.54"}], "lowest_complexes_found": [{"what": "the products' complex", "enthalpy_over_the_free_reactants_at_298_K_kJ_mol": {"ωB97M-V": -124.5, "PW6B95-D3(BJ)": -126.8, "PBE0-D3(BJ)": -128.5, "r²SCAN-D4": -136.9, "range": "12.4 kJ/mol, 10% of their mean size", "signs": "agree"}, "entropy_at_298_K_J_mol_K": -125.4, "parting": ["C–H 2.88 Å, order 0.00"], "forming": ["O–H 0.98 Å, order 0.99"], "charge_on_the_first_reactants_atoms_e": 0.18, "spin_on_them": 1.0}, {"what": "the reactants' complex", "enthalpy_over_the_free_reactants_at_298_K_kJ_mol": {"ωB97M-V": -39.7, "PW6B95-D3(BJ)": -43.4, "PBE0-D3(BJ)": -43.2, "r²SCAN-D4": -54.0, "range": "14.3 kJ/mol, 32% of their mean size", "signs": "agree"}, "entropy_at_298_K_J_mol_K": -131.1, "parting": ["C–H 1.10 Å, order 0.95"], "forming": ["O–H 2.83 Å, order 0.00"], "other_bonds_between_the_two": ["C–O 2.34 Å, order 0.22"], "charge_on_the_first_reactants_atoms_e": 0.16, "spin_on_them": 0.22}]}], "rates": {"°C": [100, 200, 300, 400], "log10_rate_constant_cm3_per_molecule_and_s": {"ωB97M-V": [-12.8, -12.9, -13.0, -13.0], "PW6B95-D3(BJ)": [-11.7, -12.0, -12.2, -12.3], "PBE0-D3(BJ)": [-10.9, -11.5, -11.8, -11.9], "r²SCAN-D4": [-9.4, -10.0, -10.5, -10.9], "range": [3.4, 2.9, 2.5, 2.1]}, "ωB97M-V_log10_chance_per_collision": [-3.5, -3.7, -3.8, -3.8], "ωB97M-V_limited_at_300_°C_by": "a saddle", "ωB97M-V_tunnelling_factor_at_the_highest_saddle": [1.0, 1.0, 1.0, 1.0]}, "doubts": ["Some of these results are doubtful; see the notes after them."], "notes_on_the_results": {"doubts": ["Its highest saddle lies below the free reactants in electronic energy, where transition-state theory overstates the rate. No barrier was sought on the way into the complex before it."]}, "run_times": ["search over shapes, conformers and spins, with the learned potential OrbMol-v2, 2 runs (32 to 33 atoms): 303 to 311 s each on 16 vCPUs (AMD EPYC).", "ωB97X-D3(BJ) relaxations and vibrations, and single points in four functionals, in PySCF, 2 runs (32 to 33 atoms): 7,561 to 8,646 s each on 32 vCPUs (AMD EPYC).", "search over shapes, conformers and spins, with the learned potential OrbMol-v2, 2 runs (2 to 3 atoms): 9 to 13 s each on 4 vCPUs (Intel Xeon).", "ωB97X-D3(BJ) relaxations and vibrations, and single points in four functionals, in PySCF, 2 runs (2 to 3 atoms): 7 to 18 s each on 4 vCPUs (AMD EPYC).", "search for a reaction's path, with the learned potential OrbMol-v2, 2 runs (35 atoms): 1,930 to 2,086 s each on 16 vCPUs (AMD EPYC).", "ωB97X-D3(BJ) saddle search and vibrations, and single points in four functionals, in PySCF (35 atoms): 11,347 s on 32 vCPUs (AMD EPYC).", "ωB97X-D3(BJ) relaxation of a complex, its vibrations, and single points in four functionals, in PySCF, 2 runs (35 atoms): 16,828 to 24,386 s each on 32 vCPUs (AMD EPYC)."]}